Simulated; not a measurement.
{"material": "F-43m InP(100) on Fm-3m CaSe(100)", "family": "junctions of semiconductors and insulators", "design": {"substrate": "CaSe", "film": "InP", "fit": 1}, "method": "One abrupt interface between two stoichiometric slabs in vacuum, at 0 K, with the film strained to the substrate. Indices are on the axes of each space group's standard setting. Each crystal was relaxed beforehand in r²SCAN+rVV10 in VASP. The learned potential PET-MAD ranked its faces and endings, and with D3 chose the arrangement, and but for magnetic metals and some other magnets set the film's thinning and inner displacements and each slab's far face, which DFT holds as they are. r²SCAN+rVV10 in our DFT code (PAW, 480 eV, dipole correction) relaxed up to 6 Å on each side of the interface, and the same atoms of each slab alone, for up to three pairs of endings. The values are those of the pair with the highest work of separation less the cost of its two cuts, which is the potential's less what the bare slabs gain in DFT. Band edges are those of the unstrained bulk crystals in HSE06, plus any spin–orbit shift from r²SCAN in VASP, lined up by the atoms' potentials in each slab's middle, and followed to the interface along any field there.", "check_against_measurements": {"summary": "The valence offsets were compared with published measurements on 103 pairs, whatever face was measured, and the conduction offsets on 40, many of them derived from measured gaps. They were 0.91 and 0.93 eV off (root mean square). Half of the valence offsets were within 0.38 eV, but 19 missed by over 1 eV, and the worst by 3.9 eV. Sorted afterwards, those with a face that is said to be made neutral by a partly filled plane, or with a warning of a field, did no better than predicting no change, and those with a gap of over 6 eV were about 1.2 eV off. The work and the dipole are unchecked. About a fifth of the library was added after this comparison: most of its magnets, ordered alloys and semimetals, every crystal of over 24 atoms, and those with Pr, Nd or a noble gas.", "properties": {"valence offset": {"bar": "missed, with a mean error in a change of 0.92 eV, against a bar of 0.35 and 1.76 for predicting no change", "least_change_taken_as_resolved": "0.95 eV"}, "conduction offset": {"bar": "missed, with a mean error in a change of 0.70 eV, against a bar of 0.35 and 1.42 for predicting no change", "least_change_taken_as_resolved": "0.95 eV"}}}, "known_limit": "Our DFT code often warns that a k-mesh, which is shifted off Γ, lacks the crystal's symmetry. For 107 bulk crystals with that warning, the HSE06 gaps were within 0.1 eV of VASP's. Its effect on the slabs is untested.", "warnings": ["Nothing tests how far the two crystals would react in time, or whether this interface could be grown. Other faces, endings or oxygen contents can give very different values."], "caution": "Some of these results are doubtful; see the notes after them.", "substrate": {"formula": "CaSe", "space_group": "Fm-3m", "lattice_lengths_A": [5.92, 5.92, 5.92], "face": "(100)", "cells_in_the_ending": 1, "outer_planes_before_relaxing": "CaSe, CaSe at 3.0 Å", "on_the_relaxed_bare_face": "each element's outermost atom lies at a depth of 0.0 Å for Se and 0.1 Å for Ca", "hse06_gap_eV": 2.85, "r2scan_rvv10_gap_without_spin_orbit_coupling_eV": 2.46, "spin_orbit_coupling_included": true, "bare_ionisation_energy_eV": 5.04, "bare_electron_affinity_eV": 2.19}, "film": {"formula": "InP", "space_group": "F-43m", "lattice_lengths_A": [5.886, 5.886, 5.886], "face": "(100)", "cells_in_the_ending": 2, "outer_planes_before_relaxing": "In, P₂ at 1.5 Å, In₂ at 2.9 Å", "on_the_relaxed_bare_face": "each element's outermost atom lies at a depth of 0.0 Å for In and 0.2 Å for P", "note": "The lattice lengths are the unstrained crystal's, and the bare levels the strained film's.", "hse06_gap_eV": 1.38, "r2scan_rvv10_gap_without_spin_orbit_coupling_eV": 1.06, "spin_orbit_coupling_included": true, "bare_ionisation_energy_eV": 5.17, "bare_electron_affinity_eV": 3.79}, "fit": "2 cells of InP(100) on 2 of CaSe(100), with [001] along [001], in 35.1 Å² and 60 atoms; the film is strained by +0.6% and +0.6% in the plane and −0.7% along its normal", "values": {"valence_offset_eV": 0.91, "conduction_offset_eV": -0.56, "work_of_separation_J_per_m2": 0.88, "shortest_distance_across_A": 2.94, "interface_dipole_eV": 1.04, "alignment": "straddling (type I), with the lower conduction edge in InP and the higher valence edge in InP"}, "standard_errors": {}, "definitions": {"valence_offset_eV": "The film's valence edge less the substrate's.", "conduction_offset_eV": "The film's conduction edge less the substrate's.", "work_of_separation_J_per_m2": "The energy to part the interface into two relaxed slabs, with the film still strained.", "shortest_distance_across_A": "The shortest distance between an atom of the substrate and one of the film.", "interface_dipole_eV": "How far joining raises the film's levels against the substrate's, from where a common vacuum level puts them."}, "search": ["the learned potential PET-MAD, with D3's dispersion, relaxed 32 placings of 2 pairs of endings, and has a work of separation of 0.90 J/m² for this one", "CaSe ends, before relaxing and in one cell of its face, in CaSe, CaSe at 3.0 Å", "InP(100) is made neutral by a partly filled outer plane, and ends, before relaxing and in 2 cells of its face, in In, P₂ at 1.5 Å, In₂ at 2.9 Å"], "other_endings": ["in the same DFT with InP ending in P, In₂ at 1.5 Å, P₂ at 2.9 Å, which ranks 0.79 J/m² behind: valence offset −0.80 eV, conduction offset −2.27 eV, dipole +0.75 eV and work of separation 0.43 J/m², with a bare ionisation energy of 6.59 eV for InP and P–Ca nearest across (its joined cell's furthest atom, of In, moved 0.42 Å; less sure, for states deep in a bare slab's gap)"], "bonding": "shortest distance across 2.94 Å (P–Ca, the film's atom first); contacts within 1.17 times their covalent radii and 0.7 Å of both atoms' shortest: P–Ca 5.7 per nm² at 2.94 Å, In–Se 5.7 per nm² at 3.02 Å, In–Ca 5.7 per nm² at 3.28 Å", "structure": {"cell_A": [[4.186, 4.186, 0.0], [-4.186, 4.186, 0.0], [0.0, 0.0, 56.0]], "symbols": "Ca Se Ca Se Ca Se Ca Se Ca Se Ca Se Ca Se Ca Se Ca Se Ca Se Ca Se Ca Se Ca Se Ca Se In P P In In P P In In P P In In P P In In P P In In P P In In P P In In P P In", "substrate_atoms": 28, "positions_from_the_learned_potential_A": [[0.0, 8.37, 7.38], [-2.09, 6.28, 7.27], [-2.09, 6.28, 10.23], [4.18, 4.19, 10.27], [0.0, 0.0, 13.21], [2.09, 2.09, 13.21], [2.09, 2.09, 16.17], [0.0, 0.0, 16.17], [0.0, 0.0, 19.13], [2.09, 2.09, 19.13], [2.04, 2.1, 22.09], [0.0, 8.33, 22.08], [0.01, 8.2, 25.0], [1.94, 2.1, 25.07], [0.0, 4.19, 7.38], [2.09, 6.28, 7.27], [-2.09, 2.09, 10.23], [-0.0, 4.19, 10.27], [0.0, 4.19, 13.21], [2.09, 6.28, 13.21], [-2.09, 2.09, 16.17], [0.0, 4.19, 16.17], [0.0, 4.19, 19.13], [2.09, 6.28, 19.13], [-2.04, 2.09, 22.08], [0.0, 4.24, 22.08], [0.0, 4.36, 25.0], [-1.94, 2.09, 25.07], [0.01, 6.27, 48.73], [1.81, 2.1, 48.53], [-1.79, 2.1, 48.53], [2.1, 4.19, 46.99], [-2.09, 4.19, 46.98], [0.0, 4.19, 45.51], [-4.18, 4.18, 45.51], [0.0, 6.28, 44.06], [0.0, 2.09, 44.06], [-2.09, 6.28, 42.6], [-2.09, 2.09, 42.6], [2.09, 4.19, 41.13], [-2.09, 4.19, 41.13], [0.0, 4.19, 39.67], [-4.19, 4.19, 39.67], [0.0, 6.28, 38.21], [0.0, 2.09, 38.21], [-2.09, 6.28, 36.75], [-2.09, 2.09, 36.75], [2.09, 4.19, 35.29], [-2.09, 4.19, 35.29], [0.0, 4.19, 33.83], [-4.19, 4.19, 33.83], [0.0, 6.28, 32.37], [0.0, 2.09, 32.37], [2.08, 2.09, 30.91], [-2.08, 2.09, 30.91], [2.09, 4.18, 29.44], [-2.1, 4.19, 29.44], [-0.0, 4.46, 27.95], [-0.0, 8.11, 27.95], [-0.01, 2.1, 27.36]], "relaxed_positions_A": [[0.0, 8.37, 7.38], [-2.09, 6.28, 7.27], [-2.09, 6.28, 10.23], [4.18, 4.19, 10.27], [0.0, 0.0, 13.21], [2.09, 2.09, 13.21], [2.09, 2.09, 16.17], [0.0, 0.0, 16.17], [0.0, 0.0, 19.13], [2.09, 2.09, 19.13], [2.04, 2.09, 22.09], [0.0, 8.33, 22.07], [0.0, 8.2, 25.01], [1.95, 2.09, 25.07], [0.0, 4.19, 7.38], [2.09, 6.28, 7.27], [-2.09, 2.09, 10.23], [-0.0, 4.19, 10.27], [0.0, 4.19, 13.21], [2.09, 6.28, 13.21], [-2.09, 2.09, 16.17], [0.0, 4.19, 16.17], [0.0, 4.19, 19.13], [2.09, 6.28, 19.13], [-2.04, 2.09, 22.09], [0.0, 4.24, 22.07], [0.0, 4.36, 25.01], [-1.94, 2.09, 25.06], [0.01, 6.27, 48.75], [1.81, 2.1, 48.54], [-1.79, 2.1, 48.54], [2.1, 4.19, 47.0], [-2.09, 4.19, 47.0], [0.0, 4.19, 45.52], [-4.18, 4.18, 45.52], [0.0, 6.28, 44.07], [0.0, 2.09, 44.07], [-2.09, 6.28, 42.61], [-2.09, 2.09, 42.61], [2.09, 4.19, 41.14], [-2.09, 4.19, 41.14], [0.0, 4.19, 39.68], [-4.19, 4.19, 39.68], [0.0, 6.28, 38.22], [0.0, 2.09, 38.22], [-2.09, 6.28, 36.76], [-2.09, 2.09, 36.76], [2.09, 4.19, 35.3], [-2.09, 4.19, 35.3], [0.0, 4.19, 33.84], [-4.19, 4.19, 33.84], [0.0, 6.28, 32.38], [0.0, 2.09, 32.38], [2.08, 2.09, 30.92], [-2.08, 2.09, 30.92], [2.09, 4.19, 29.45], [-2.09, 4.19, 29.45], [-0.0, 4.46, 27.95], [-0.0, 8.1, 27.95], [-0.0, 2.09, 27.38]], "largest_force_eV_per_A": 0.014}, "notes_on_the_results": {"warnings": ["InP's bare levels, and so the dipole, are those of its partly filled plane, and may be far from a real surface's. So may the line-up, where the crystals hardly bond."]}, "run_times": ["structure search with the learned potential PET-MAD and D3 (60 atoms): 136 s on 16 vCPUs (AMD EPYC).", "r²SCAN+rVV10 potentials and edges of a bulk crystal in our DFT code, 2 runs (2 atoms): 9 to 13 s each on 16 vCPUs (AMD EPYC, Intel Xeon).", "HSE06 band edges of a bulk crystal in our DFT code, 2 runs (2 atoms): 5 to 19 s each on 16 vCPUs (AMD EPYC, Intel Xeon).", "r²SCAN+rVV10 relaxation of a slab in our DFT code, 5 runs (28 to 60 atoms): 47 to 226 s each on 16 vCPUs (Intel Xeon).", "r²SCAN+rVV10 single point of a slab in our DFT code, 5 runs (28 to 60 atoms): 14 to 72 s each on 16 vCPUs (AMD EPYC, Intel Xeon)."]}